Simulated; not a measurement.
{"film": "amorphous In–Ga–Zn oxide (In:Ga:Zn = 1:3:6)", "defect": "an oxygen vacancy", "series": "Oxygen vacancies in amorphous In–Ga–Zn oxide (In:Ga:Zn = 1:3:6), from site to site", "method": "Plane-wave PAW DFT in our DFT code, at the one k-point (¼, ¼, ¼) and at the film's own fixed lattice. r²SCAN found the structures, with the middle of a smooth cutoff at 330 eV in the searches and then at 540 eV. HSE06, DD-PBE0 and HISS are single points at those structures, at 510 eV. DD-PBE0 has 1/ε∞ = 0.288 of exact exchange, by the film's calculated ε∞, and HISS is a double range-separated hybrid. An even number of electrons was relaxed without spin, and then tested for a lower magnetic state in r²SCAN, but in the hybrids only at saddles with a narrow gap. \"HSE06, relaxed\" is no single point, but has each structure converged again in HSE06. At each charge DFT relaxed starting structures about the site, and for a full shell that stayed there a learned potential proposed more. The lowest form at the site was taken, which needn't be the lowest in the cell. Where hops were searched, it then settled, step by step, into any lower minimum that it reaches with its electrons kept, either over less than 0.2 eV or, if that minimum is no hop away, by a way no higher than its lowest hop. Values are for the settled form unless they say otherwise. A vacancy lies at that O site of the perfect film which is left over when all O are matched to those by the least movement, so it can move while trapped electrons stay on some of the same metals. An ionised one often settles at another site, and its main level then includes that move. Annealing, which wasn't done, would let an ionised one find lower sites and the glass close up further about it, and so raise its levels. A hop moves an O or H by over 1.5 Å to another site, or changes what an H is bonded to. It keeps any trapped electrons at every minimum and saddle on its way, and in r²SCAN has a barrier back of at least 0.15 eV. Its barrier is r²SCAN's highest saddle over the start, with no zero-point energy or correction for images. Where it has several, those within 0.1 eV of that one were tested too, and some lower ones, as where its prefactor is large. Its rate adds the waiting time over any of them that lengthens the wait by a quarter or more in some method. An untested one may still be the slowest. A rate is along that one way, and counts no time in any minimum but the start. A hop's end may fall further. A single hop may be undone, so these aren't the activation energies of diffusion. Climbing-image nudged elastic bands (NEBs) ran towards the likeliest neighbouring minima. A saddle was sought at each hump, and any that converged was relaxed down both sides, until saddles, or NEBs with no hump, joined the two ends, or a few rounds had run. The lowest hops found are given, with each sort of end in turn. Rates are from harmonic transition-state theory with quantum modes and no thermal expansion, times Skodje and Truhlar's tunnelling factor for a parabolic barrier. A prefactor is one saddle's rate divided by exp(−barrier/kT), so it includes the zero-point energy, which the barrier leaves out. Every method's rate has r²SCAN's prefactor, in which any other mode within 15 cm⁻¹ of zero counts as 15. The modes are the whole cell's, at the lower cutoff. Structures and charges are r²SCAN's. In, Ga and Zn count as bonded to O within 2.65, 2.35 and 2.5 Å, and to H within 2.45, 2.2 and 2.25. A bond to O is broken or made if it passes that by 0.15 Å on both sides. Coordinates are in Å from the O, the vacant site, the H or the middle of two H.", "film's_making": "The film is modelled by 8 cubic, periodic and stoichiometric cells of 154 atoms, with no surface and no hydrogen of their own. A learned potential cooled each from a melt, at 10 K/ps from 1,900 to 700 K, at no pressure. r²SCAN relaxed the cells to zero pressure, though a cube keeps a shear stress of about 1 GPa, and aged them: it put a vacancy (neutral, and +2) or a proton at each O, or a hydride beside each metal atom, relaxed, undid that and relaxed again, and kept any form that was over 0.04 eV lower with no O–O or metal–metal bond. A wider search can still find lower ones. A sputtered or ALD film isn't made so, and its structure may differ.", "known_errors": "At 34 sites r²SCAN's search was repeated with twice the effort and another seed. Of their 50 lowest barriers, 37 stayed within 0.05 eV. The rest moved by a median of 24%, and three several-fold, mostly as the defect began in another form. At the full cutoff and with opposite finite differences, 12 hops' r²SCAN prefactors moved by 0.08 of a decade (root mean square; 20%), but the harmonic approximation itself wasn't tested. Converged again in cells eight times as large, in r²SCAN at the lower cutoff, 61 barriers moved by 0.10 eV (root mean square; 12% of their mean), and most where the defect rearranges the film widely. Nine more had saddles whose filled level lay over r²SCAN's conduction edge or within 0.3 eV of it, and at least four of those ionised. Even with their electrons kept at the defect, the nine fell by 25% on average (17% in HSE06 at those structures), and two by over 75%. At the same structures, 31 r²SCAN barriers differed in VASP by 0.05 eV (root mean square; 6%). Against the RPA at the same structures, 36 barriers of defects with H were on average 12% lower in r²SCAN, and 7 to 8% in HSE06 and DD-PBE0, while HISS's scattered by 12%. For 24 of bare vacancies, the root mean square difference was 5% in HSE06 and DD-PBE0, 10% in r²SCAN and 14% in HISS. ", "lab_check": "We found no measured barrier or rate that is known to be this defect's, so these values are unchecked. Models of films' anneals and transistors' drift that were built on like calculations have missed their tests against measurements.", "cell": {"atoms": "In7 Ga21 Zn42 O84", "side_Å": 12.36, "film's_density_g/cm³": 5.44}, "site": "cell 5, site 106 (GaZn3), an O that was chosen at random, apart from its cell's others", "charges": [{"charge": "+2", "start": {"vacant_O_site_in_the_perfect_film,_which_isn't_the_chosen_one": {"its_metals_(and_how_many_O_each_has)": "Zn at 1.92 Å (4 O), Zn at 2.01 Å (5 O), In at 2.04 Å (5 O), Zn at 2.11 Å (5 O)", "Bader_charge_e": -1.28, "electron's_potential_energy_over_the_mean_at_O_eV": 0.53}}, "search": "38 relaxations at neighbouring places, 92 NEBs and 87 saddles, after pooling with another search in this cell", "hops": [{"hop": "the vacancy moves", "saddles_on_the_way": 4, "at_the_highest": "a rearrangement on the way", "film's_change": {"furthest_move": "O by 2.22 Å", "move_over_0.5_Å": "8 O, 1 Ga and 6 Zn", "bonds_broken": "2 In–O, 2 Ga–O and 3 Zn–O", "bonds_made": "1 In–O and 7 Zn–O"}, "saddle": {"its_unstable_mode_moves_most": "O", "moving_O's_metals": "Ga at 1.83 Å (4 O), Zn at 1.97 Å (4 O)", "atoms_within_3.5_Å_of_the_moving_O_xyz": "O 0.00 0.00 0.00; Ga 0.51 1.26 -1.24; Zn -0.82 0.90 1.54; Ga 0.90 -2.58 0.48; In -2.24 0.08 -1.71; O -1.12 2.01 -1.80; O 1.04 0.29 -2.72; O -0.65 2.78 1.02; O -2.68 -1.41 -0.16; O -0.08 -2.22 2.08; O 0.58 0.76 2.92; O 2.05 -2.46 -1.05; Ga 0.95 -1.05 3.14; O -1.09 -2.02 -2.60; Zn -1.69 -2.89 -1.01", "imaginary_wavenumber_cm⁻¹": 86}, "end": {"metals_about_the_emptied_site": "Ga2Zn"}, "end_over_the_start_eV": {"r²SCAN": 0.47, "HSE06": 0.43, "DD-PBE0": 0.39, "HISS": 0.37}, "barrier_eV": {"r²SCAN": 0.7, "HSE06": 0.67, "DD-PBE0": 0.65, "HISS": 0.67}, "barrier's_range_across_methods": {"eV": 0.05, "percent_of_their_mean": 8}, "zero-point_change_eV": 0.05, "rates": {"100 °C": {"prefactor_THz": 0.14, "log10_of_the_rate_per_second": {"r²SCAN": 1.7, "HSE06": 2.1, "DD-PBE0": 2.4, "HISS": 2.1}, "range_in_decades": 0.7}, "250 °C": {"prefactor_THz": 0.16, "log10_of_the_rate_per_second": {"r²SCAN": 4.5, "HSE06": 4.8, "DD-PBE0": 5.0, "HISS": 4.8}, "range_in_decades": 0.5}, "400 °C": {"prefactor_THz": 0.17, "log10_of_the_rate_per_second": {"r²SCAN": 6.0, "HSE06": 6.2, "DD-PBE0": 6.4, "HISS": 6.3}, "range_in_decades": 0.4}}}, {"hop": "the vacancy moves", "saddles_on_the_way": 3, "at_the_highest": "a rearrangement on the way", "film's_change": {"furthest_move": "O by 1.99 Å", "move_over_0.5_Å": "12 O, 2 Ga and 4 Zn", "bonds_broken": "2 In–O, 3 Ga–O and 4 Zn–O", "bonds_made": "4 Ga–O and 5 Zn–O"}, "saddle": {"its_unstable_mode_moves_most": "O", "moving_O's_metals": "Zn at 1.93 Å (5 O), In at 2.02 Å (5 O), In at 2.05 Å (5 O)", "atoms_within_3.5_Å_of_the_moving_O_xyz": "O 0.00 0.00 0.00; Zn 1.36 -1.19 -0.70; In -0.60 -0.99 1.66; In -0.12 1.20 -1.66; O 2.10 0.18 -1.99; O 2.76 -0.65 0.67; O 0.40 -2.78 0.90; Ga 2.16 0.40 1.99; O -2.25 1.24 -1.61; Zn -3.02 -0.26 -0.55; O 0.78 -0.10 2.98; O 0.68 2.89 -0.86; O -2.57 -1.37 1.09; O -0.75 -1.61 -2.95", "imaginary_wavenumber_cm⁻¹": 66}, "end": {"metals_about_the_emptied_site": "Ga2Zn"}, "end_over_the_start_eV": {"r²SCAN": 0.41, "HSE06": 0.25, "DD-PBE0": 0.17, "HISS": 0.03}, "barrier_eV": {"r²SCAN": 0.7, "HSE06": 0.56, "DD-PBE0": 0.48, "HISS": 0.33}, "barrier's_range_across_methods": {"eV": 0.37, "percent_of_their_mean": 72}, "zero-point_change_eV": 0.11, "rates": {"100 °C": {"prefactor_THz": 0.16, "log10_of_the_rate_per_second": {"r²SCAN": 1.7, "HSE06": 3.6, "DD-PBE0": 4.7, "HISS": 6.8}, "range_in_decades": 5.1}, "250 °C": {"prefactor_THz": 0.28, "log10_of_the_rate_per_second": {"r²SCAN": 4.7, "HSE06": 6.0, "DD-PBE0": 6.8, "HISS": 8.3}, "range_in_decades": 3.6}, "400 °C": {"prefactor_THz": 0.35, "log10_of_the_rate_per_second": {"r²SCAN": 6.3, "HSE06": 7.3, "DD-PBE0": 7.9, "HISS": 9.1}, "range_in_decades": 2.8}}}, {"hop": "the vacancy moves", "saddles_on_the_way": 3, "film's_change": {"furthest_move": "O by 2.58 Å", "move_over_0.5_Å": "9 O, 4 Zn and 1 Ga", "bonds_broken": "2 In–O, 2 Ga–O and 5 Zn–O", "bonds_made": "1 Ga–O and 4 Zn–O"}, "saddle": {"its_unstable_mode_moves_most": "O", "moving_O's_metals": "Zn at 1.84 Å (3 O), Zn at 1.99 Å (4 O), Zn at 2.10 Å (5 O)", "atoms_within_3.5_Å_of_the_moving_O_xyz": "O 0.00 0.00 0.00; Zn 1.43 0.50 1.05; Zn 1.08 -1.44 -0.85; Zn -1.22 0.24 -1.69; O -1.84 -0.15 1.91; O -0.18 -1.32 -2.32; Ga -1.09 -1.83 1.68; Zn -0.91 1.66 2.19; O 2.45 -0.16 -1.80; O 2.07 -2.26 0.62; O 0.92 0.93 2.90; O -3.06 0.56 -0.81; O -0.32 -3.25 0.66; O 2.85 1.76 0.81; Ga 2.03 1.59 -2.34", "imaginary_wavenumber_cm⁻¹": 100}, "end": {"metals_about_the_emptied_site": "GaZn3"}, "end_over_the_start_eV": {"r²SCAN": -0.19, "HSE06": -0.38, "DD-PBE0": -0.48, "HISS": -0.76}, "barrier_eV": {"r²SCAN": 0.85, "HSE06": 0.71, "DD-PBE0": 0.66, "HISS": 0.6}, "barrier's_range_across_methods": {"eV": 0.25, "percent_of_their_mean": 35}, "zero-point_change_eV": 0.06, "rates": {"100 °C": {"prefactor_THz": 0.81, "log10_of_the_rate_per_second": {"r²SCAN": 0.5, "HSE06": 2.3, "DD-PBE0": 3.0, "HISS": 3.8}, "range_in_decades": 3.3}, "250 °C": {"prefactor_THz": 1.1, "log10_of_the_rate_per_second": {"r²SCAN": 3.9, "HSE06": 5.2, "DD-PBE0": 5.7, "HISS": 6.3}, "range_in_decades": 2.4}, "400 °C": {"prefactor_THz": 1.3, "log10_of_the_rate_per_second": {"r²SCAN": 5.8, "HSE06": 6.8, "DD-PBE0": 7.2, "HISS": 7.6}, "range_in_decades": 1.8}}}], "notes": ["At the start, relaxing in HSE06 led to another structure, with a move of 0.8 Å, so that has no value."]}, {"charge": "0", "start": {"vacant_O_site_in_the_perfect_film": {"its_metals_(and_how_many_O_each_has)": "Ga at 1.83 Å (4 O), Zn at 1.94 Å (4 O), Zn at 1.94 Å (4 O), Zn at 2.40 Å (5 O)", "Bader_charge_e": -1.3, "electron's_potential_energy_over_the_mean_at_O_eV": -0.02}, "trapped_electrons": {"of_the_highest_filled_level": "Ga with 3 O has 19% (and gains 0.73 e), Zn with 3 O has 17% (and gains 0.40 e)", "closest_of_those_metals": "Ga–Zn at 2.46 Å, against 3.18 in the perfect film"}}, "search": "14 relaxations at neighbouring places, 21 NEBs and 14 saddles", "ionising": "It can give electrons to the conduction band. In r²SCAN the lowest such way found has its top 0.92 eV over the start. That is only an upper bound, and has no rate, since the band lies well over its true edge at this k-point. That way is lower than any hop that was found at this charge, so in r²SCAN it would probably ionise first.", "hops": [{"hop": "the vacancy moves", "saddles_on_the_way": 1, "film's_change": {"furthest_move": "O by 3.31 Å", "move_over_0.5_Å": "3 O, 1 Zn and 1 Ga", "bonds_broken": "1 In–O and 4 Zn–O", "bonds_made": "2 Ga–O and 2 Zn–O"}, "saddle": {"its_unstable_mode_moves_most": "O", "moving_O's_metals": "Zn at 1.88 Å (4 O), Ga at 1.92 Å (4 O), Zn at 1.95 Å (4 O)", "atoms_within_3.5_Å_of_the_moving_O_xyz": "O 0.00 0.00 0.00; Zn 1.21 -1.26 0.68; Ga -0.94 -0.55 -1.58; Zn -0.80 1.78 -0.07; O -2.18 0.67 -0.86; Zn 1.74 0.61 -1.84; O 2.62 -0.04 -0.06; O 1.06 2.30 -0.93; In 2.07 1.87 0.88; O 0.15 0.34 -3.01; O -1.97 -1.66 1.72; O 0.91 -1.32 2.72; Zn 0.38 -3.06 -1.26; O 0.50 -3.20 0.77; Ga -0.46 -2.57 2.26", "imaginary_wavenumber_cm⁻¹": 113}, "end": {"trapped_electrons": {"of_the_highest_filled_level": "Zn with 3 O has 16% (and gains 0.42 e), Zn with 3 O has 13% (and gains 0.33 e), In with 5 O has 10% (and gains 0.39 e)", "closest_of_those_metals": "Zn–Zn at 2.64 Å, against 3.04 in the perfect film"}, "metals_about_the_emptied_site": "InZn3"}, "end_over_the_start_eV": {"r²SCAN": 0.14, "HSE06": 0.1, "DD-PBE0": 0.11, "HISS": 0.16, "HSE06, relaxed": 0.1}, "barrier_eV": {"r²SCAN": 2.64, "HSE06": 2.9, "DD-PBE0": 3.04, "HISS": 3.37, "HSE06, relaxed": 2.87}, "barrier's_range_across_methods": {"eV": 0.73, "percent_of_their_mean": 25}, "zero-point_change_eV": -0.04, "rates": {"100 °C": {"prefactor_THz": 200.0, "log10_of_the_rate_per_second": {"DD-PBE0": -26.8, "HISS": -31.2, "HSE06, relaxed": -24.5}, "range_in_decades": 6.7}, "250 °C": {"prefactor_THz": 180.0, "log10_of_the_rate_per_second": {"DD-PBE0": -15.1, "HISS": -18.2, "HSE06, relaxed": -13.4}, "range_in_decades": 4.8}, "400 °C": {"prefactor_THz": 170.0, "log10_of_the_rate_per_second": {"DD-PBE0": -8.5, "HISS": -11.0, "HSE06, relaxed": -7.3}, "range_in_decades": 3.7}}, "notes": ["At the saddle, in r²SCAN and HSE06, the highest filled level lies over the conduction edge or within 0.3 eV of it, so in a larger cell the band may take its electrons."]}]}], "note_on_the_runs": "A run of rough relaxations has up to four, with the time of all and the steps of the longest.", "run_times": ["rough r²SCAN relaxations of a search, in our DFT code, 14 runs (153 atoms): 121 to 571 s each on 8 vCPUs (AMD EPYC).", "rough r²SCAN bands, with their saddles and descents, in our DFT code, 113 runs (153 atoms): 108 to 2,039 s each on 8 vCPUs (AMD EPYC, AMD EPYC 9755, Intel Xeon).", "a rough r²SCAN saddle and its descents, in our DFT code, 4 runs (153 atoms): 230 to 456 s each on 4 vCPUs (AMD EPYC, AMD EPYC 9755).", "rough r²SCAN relaxations of a search, in our DFT code, 3 runs (153 atoms): 629 to 709 s each on 4 vCPUs (AMD EPYC 9755).", "r²SCAN saddle search and single point, in our DFT code, 5 runs (153 atoms): 162 to 451 s each on 8 vCPUs (AMD EPYC, AMD EPYC 9755).", "single points in HSE06, DD-PBE0, HISS, with the search for lower states, in our DFT code, 2 runs (153 atoms): 36 to 37 s each on one H100.", "HSE06 saddle search and single point, in our DFT code (153 atoms): 25 s on one H100.", "r²SCAN relaxation and single point, in our DFT code, 4 runs (153 atoms): 126 to 281 s each on 8 vCPUs (AMD EPYC, AMD EPYC 9755).", "HSE06 relaxation and single point, in our DFT code (153 atoms): 20 s on one H100.", "the whole cell's rough r²SCAN force constants, by finite differences, in our DFT code, 4 runs (153 atoms): 132 to 175 s each on one H100.", "single points in HSE06, DD-PBE0, HISS, with the search for lower states, in our DFT code, 6 runs (153 atoms): 34 to 92 s each on one H200.", "HSE06 saddle search and single point, in our DFT code, 3 runs (153 atoms): 21 to 29 s each on one H200.", "HSE06 relaxation and single point, in our DFT code, 3 runs (153 atoms): 18 to 19 s each on one H200.", "the whole cell's rough r²SCAN force constants, by finite differences, in our DFT code, 4 runs (153 atoms): 120 to 195 s each on one H200.", "single points in r²SCAN, HSE06, DD-PBE0, HISS, with the search for lower states, in our DFT code, 3 runs (153 atoms): 41 to 43 s each on one H100."]}